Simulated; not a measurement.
{"material": "I-42d AgAlTe₂(110) on Pca2₁ ZrO₂(110)", "family": "junctions of semiconductors and insulators", "design": {"substrate": "ZrO2 Pca2_1", "film": "AgAlTe2", "fit": 1}, "method": "One abrupt interface between two stoichiometric slabs in vacuum, at 0 K, with the film strained to the substrate. Indices are on the axes of each space group's standard setting. Each crystal was relaxed beforehand in r²SCAN+rVV10 in VASP. The learned potential PET-MAD ranked its faces and endings, and with D3 chose the arrangement, and but for magnetic metals and some other magnets set the film's thinning and inner displacements and each slab's far face, which DFT holds as they are. r²SCAN+rVV10 in our DFT code (PAW, 480 eV, dipole correction) relaxed up to 6 Å on each side of the interface, and the same atoms of each slab alone, for up to three pairs of endings. The values are those of the pair with the highest work of separation less the cost of its two cuts, which is the potential's less what the bare slabs gain in DFT. Band edges are those of the unstrained bulk crystals in HSE06, plus any spin–orbit shift from r²SCAN in VASP, lined up by the atoms' potentials in each slab's middle, and followed to the interface along any field there.", "check_against_measurements": {"summary": "The valence offsets were compared with published measurements on 103 pairs, whatever face was measured, and the conduction offsets on 40, many of them derived from measured gaps. They were 0.91 and 0.93 eV off (root mean square). Half of the valence offsets were within 0.38 eV, but 19 missed by over 1 eV, and the worst by 3.9 eV. Sorted afterwards, those with a face that is said to be made neutral by a partly filled plane, or with a warning of a field, did no better than predicting no change, and those with a gap of over 6 eV were about 1.2 eV off. The work and the dipole are unchecked. About a fifth of the library was added after this comparison: most of its magnets, ordered alloys and semimetals, every crystal of over 24 atoms, and those with Pr, Nd or a noble gas.", "properties": {"valence offset": {"bar": "missed, with a mean error in a change of 0.92 eV, against a bar of 0.35 and 1.76 for predicting no change", "least_change_taken_as_resolved": "0.95 eV"}, "conduction offset": {"bar": "missed, with a mean error in a change of 0.70 eV, against a bar of 0.35 and 1.42 for predicting no change", "least_change_taken_as_resolved": "0.95 eV"}}}, "known_limit": "Our DFT code often warns that a k-mesh, which is shifted off Γ, lacks the crystal's symmetry. For 107 bulk crystals with that warning, the HSE06 gaps were within 0.1 eV of VASP's. Its effect on the slabs is untested.", "warnings": ["Nothing tests how far the two crystals would react in time, or whether this interface could be grown. Other faces, endings or oxygen contents can give very different values."], "caution": "Some of these results are doubtful; see the notes after them.", "substrate": {"formula": "ZrO2", "space_group": "Pca2_1", "lattice_lengths_A": [5.272, 5.064, 5.085], "face": "(110)", "cells_in_the_ending": 1, "outer_planes_before_relaxing": "ZrO₃, Zr at 0.4 Å, O at 0.9 Å, O at 1.3 Å", "on_the_relaxed_bare_face": "each element's outermost atom lies at a depth of 0.0 Å for O and 0.4 Å for Zr", "hse06_gap_eV": 5.5, "r2scan_rvv10_gap_without_spin_orbit_coupling_eV": 4.39, "spin_orbit_coupling_included": true, "bare_ionisation_energy_eV": 6.95, "bare_electron_affinity_eV": 1.45}, "film": {"formula": "AgAlTe2", "space_group": "I-42d", "lattice_lengths_A": [6.338, 6.338, 12.03], "face": "(110)", "cells_in_the_ending": 1, "outer_planes_before_relaxing": "AgAlTe₂, AgAlTe₂ at 2.3 Å", "on_the_relaxed_bare_face": "each element's outermost atom lies at a depth of 0.0 Å for Te, 1.2 Å for Ag and 1.2 Å for Al", "note": "The lattice lengths are the unstrained crystal's, and the bare levels the strained film's.", "hse06_gap_eV": 1.96, "r2scan_rvv10_gap_without_spin_orbit_coupling_eV": 1.71, "spin_orbit_coupling_included": true, "bare_ionisation_energy_eV": 5.56, "bare_electron_affinity_eV": 3.6}, "fit": "2 cells of AgAlTe₂(110) on 3 of ZrO₂(110), with [1-10] along [1-11], in 111.5 Å² and 252 atoms; the film is strained by +4.2% and −0.8% in the plane and −1.8% along its normal", "values": {"valence_offset_eV": 3.25, "conduction_offset_eV": -0.29, "work_of_separation_J_per_m2": 1.0, "shortest_distance_across_A": 1.75, "interface_dipole_eV": 1.86, "alignment": "straddling (type I), with the lower conduction edge in AgAlTe₂ and the higher valence edge in AgAlTe₂"}, "standard_errors": {}, "definitions": {"valence_offset_eV": "The film's valence edge less the substrate's.", "conduction_offset_eV": "The film's conduction edge less the substrate's.", "work_of_separation_J_per_m2": "The energy to part the interface into two relaxed slabs, with the film still strained.", "shortest_distance_across_A": "The shortest distance between an atom of the substrate and one of the film.", "interface_dipole_eV": "How far joining raises the film's levels against the substrate's, from where a common vacuum level puts them."}, "search": ["the learned potential PET-MAD, with D3's dispersion, relaxed 32 placings of 2 pairs of endings, and has a work of separation of 1.07 J/m² for this one", "ZrO₂ ends, before relaxing and in one cell of its face, in ZrO₃, Zr at 0.4 Å, O at 0.9 Å, O at 1.3 Å", "AgAlTe₂ ends, before relaxing and in one cell of its face, in AgAlTe₂, AgAlTe₂ at 2.3 Å"], "other_endings": ["in the same DFT with ZrO₂ ending in O, Zr₂O at 0.6 Å, O₂ at 0.9 Å, ZrO₃ at 2.4 Å, which ranks 0.12 J/m² behind: valence offset +3.17 eV, conduction offset −0.37 eV, dipole +1.67 eV and work of separation 1.03 J/m², with a bare ionisation energy of 7.05 eV for ZrO₂ and Al–O nearest across (its joined cell's furthest atom, of O, moved 2.45 Å; less sure, for a rearranged joined cell and the start of a reaction or of mixing)"], "bonding": "shortest distance across 1.75 Å (Al–O, the film's atom first); contacts within 1.17 times their covalent radii and 0.7 Å of both atoms' shortest: Al–O 2.7 per nm² at 1.75–1.80 Å, Ag–O 0.9 per nm² at 2.24 Å, Te–Zr 3.6 per nm² at 2.91–3.15 Å", "structure": {"cell_A": [[5.085, 7.31, 0.0], [-10.171, 7.31, 0.0], [0.0, 0.0, 50.4]], "symbols": "O O O Zr Zr O O Zr Zr O O O O O O Zr Zr O O Zr Zr O O O O O O Zr Zr O O Zr Zr O O O O O O Zr Zr O O Zr Zr O O O O O O Zr Zr O O Zr Zr O O O O O O Zr Zr O O Zr Zr O O O O O O Zr Zr O O Zr Zr O O O O O O Zr Zr O O Zr Zr O O O O O O Zr Zr O O Zr Zr O O O O O O Zr Zr O O Zr Zr O O O O O O Zr Zr O O Zr Zr O O O O O O Zr Zr O O Zr Zr O O O O O O Zr Zr O O Zr Zr O O O O O O Zr Zr O O Zr Zr O O O O O O Zr Zr O O Zr Zr O O O Te Ag Al Te Te Ag Al Te Te Ag Al Te Te Ag Al Te Te Ag Al Te Te Ag Al Te Te Ag Al Te Te Ag Al Te Te Ag Al Te Te Ag Al Te Te Ag Al Te Te Ag Al Te Te Ag Al Te Te Ag Al Te Te Ag Al Te Te Ag Al Te Te Ag Al Te Te Ag Al Te", "substrate_atoms": 180, "positions_from_the_learned_potential_A": [[-3.87, 10.67, 6.71], [-1.64, 7.77, 6.74], [-1.23, 10.57, 6.92], [-5.05, 12.26, 7.16], [-5.15, 8.89, 7.19], [-9.32, 6.87, 7.25], [-6.86, 5.37, 8.07], [-2.53, 10.69, 8.5], [-7.6, 7.21, 8.51], [-3.81, 9.0, 8.82], [-4.31, 11.87, 8.93], [-1.24, 8.93, 8.94], [-8.91, 6.86, 10.31], [-1.82, 11.28, 10.36], [-6.36, 6.76, 10.48], [-5.06, 8.57, 10.63], [-5.1, 12.4, 10.77], [-4.37, 10.41, 11.23], [-1.83, 8.9, 11.68], [-7.62, 6.93, 12.19], [-2.53, 10.71, 12.32], [-3.81, 12.56, 12.44], [-4.38, 8.01, 12.54], [-6.36, 5.11, 12.57], [-3.81, 10.39, 13.99], [-1.83, 7.49, 14.02], [-1.27, 10.25, 14.12], [-5.08, 12.11, 14.24], [-5.08, 8.57, 14.37], [-4.38, 13.91, 14.88], [-6.92, 5.1, 15.33], [-2.53, 10.44, 15.84], [-7.62, 6.9, 15.97], [-3.81, 8.76, 16.09], [-4.38, 11.51, 16.19], [-1.27, 8.62, 16.22], [-8.9, 6.58, 17.64], [-1.83, 11.0, 17.67], [-6.36, 6.45, 17.77], [-5.08, 8.3, 17.89], [-5.08, 12.08, 18.02], [-4.38, 10.11, 18.53], [-1.85, 8.58, 18.98], [-7.62, 6.61, 19.48], [-2.52, 10.44, 19.56], [-3.84, 12.27, 19.77], [-4.39, 7.7, 19.92], [-6.36, 4.83, 19.87], [-3.83, 10.1, 21.25], [-6.93, 7.04, 21.37], [-1.24, 9.96, 21.27], [-5.13, 11.75, 21.62], [-5.18, 8.11, 21.78], [-4.57, 13.66, 22.1], [-1.59, 12.03, 22.79], [-2.59, 10.18, 22.89], [-7.9, 6.32, 23.19], [-3.75, 8.46, 23.28], [-3.96, 11.58, 23.4], [-1.22, 8.72, 23.58], [1.22, 3.36, 6.71], [-6.73, 7.77, 6.74], [-6.32, 10.57, 6.92], [0.04, 4.95, 7.16], [-0.07, 1.58, 7.19], [0.86, 6.87, 7.25], [3.31, 5.37, 8.07], [-7.62, 10.69, 8.5], [2.57, 7.21, 8.51], [-8.89, 9.0, 8.82], [0.77, 4.56, 8.93], [-6.33, 8.93, 8.94], [1.26, 6.86, 10.31], [-6.91, 11.28, 10.36], [3.81, 6.76, 10.48], [0.03, 1.26, 10.63], [-0.02, 5.09, 10.77], [0.71, 3.1, 11.23], [-6.92, 8.9, 11.68], [2.55, 6.93, 12.19], [-7.62, 10.71, 12.32], [1.27, 5.25, 12.44], [-9.46, 8.01, 12.54], [-6.36, 12.42, 12.57], [1.27, 3.08, 13.99], [-6.92, 7.49, 14.02], [-6.36, 10.25, 14.12], [0.01, 4.8, 14.24], [0.01, 1.26, 14.37], [0.71, 6.6, 14.88], [3.25, 5.1, 15.33], [-7.62, 10.44, 15.84], [2.55, 6.9, 15.97], [-8.9, 8.76, 16.09], [0.71, 4.2, 16.19], [-6.36, 8.62, 16.22], [1.27, 6.58, 17.64], [-6.92, 11.0, 17.67], [3.81, 6.45, 17.77], [0.01, 0.99, 17.89], [0.01, 4.77, 18.02], [0.71, 2.8, 18.53], [-6.87, 8.61, 19.06], [2.54, 6.6, 19.43], [-7.64, 10.39, 19.59], [1.25, 4.98, 19.72], [-9.41, 7.79, 19.85], [-6.39, 12.08, 19.93], [1.3, 2.93, 21.29], [3.24, 7.22, 21.26], [-6.35, 9.9, 21.68], [-0.02, 4.57, 21.58], [0.07, 1.07, 21.7], [0.8, 6.33, 22.2], [3.34, 4.85, 22.92], [-7.81, 10.26, 23.19], [2.68, 6.77, 23.08], [-8.58, 8.41, 23.1], [0.66, 3.86, 23.52], [-6.16, 7.38, 23.83], [-3.87, 3.36, 6.71], [3.44, 7.77, 6.74], [-1.23, 3.26, 6.92], [-5.05, 4.95, 7.16], [-0.07, 8.89, 7.19], [-4.23, 6.87, 7.25], [-1.77, 5.37, 8.07], [-2.53, 3.38, 8.5], [-2.52, 7.21, 8.51], [1.28, 9.0, 8.82], [-4.31, 4.56, 8.93], [-1.24, 1.62, 8.94], [-3.82, 6.86, 10.31], [-1.82, 3.97, 10.36], [-1.27, 6.76, 10.48], [0.03, 8.57, 10.63], [-5.1, 5.09, 10.77], [0.71, 10.41, 11.23], [-1.83, 1.59, 11.68], [-2.53, 6.93, 12.19], [-2.53, 3.4, 12.32], [-3.81, 5.25, 12.44], [0.71, 8.01, 12.54], [-1.27, 5.11, 12.57], [-3.81, 3.08, 13.99], [3.25, 7.49, 14.02], [-1.27, 2.94, 14.12], [-5.08, 4.8, 14.24], [0.01, 8.57, 14.37], [-4.38, 6.6, 14.88], [-1.83, 5.1, 15.33], [-2.53, 3.13, 15.84], [-2.53, 6.9, 15.97], [1.27, 8.76, 16.09], [-4.38, 4.2, 16.19], [-1.27, 1.31, 16.22], [-3.81, 6.58, 17.64], [-1.83, 3.69, 17.67], [-1.27, 6.45, 17.77], [0.01, 8.3, 17.89], [-5.08, 4.77, 18.02], [0.71, 10.11, 18.53], [3.25, 8.59, 18.97], [-2.56, 6.64, 19.47], [-2.5, 3.11, 19.57], [-3.8, 4.93, 19.73], [0.71, 7.69, 19.83], [-1.28, 4.88, 19.9], [-3.73, 2.69, 21.25], [-1.72, 7.21, 21.37], [-1.24, 2.72, 21.36], [-5.0, 4.44, 21.6], [0.07, 8.31, 21.6], [-4.19, 6.24, 22.16], [-1.78, 4.84, 22.8], [-2.53, 2.9, 23.08], [-2.51, 6.78, 23.16], [1.29, 8.39, 23.38], [-4.26, 3.78, 23.38], [-1.27, 1.1, 23.46], [-6.03, 10.18, 43.69], [-3.96, 11.43, 42.43], [-6.29, 8.01, 42.46], [-8.54, 6.83, 43.07], [-4.65, 6.57, 41.04], [-6.97, 10.92, 41.2], [-2.21, 7.57, 40.93], [0.44, 2.9, 40.81], [-8.53, 6.56, 38.84], [-5.94, 7.58, 38.75], [-3.4, 11.23, 38.76], [-5.89, 10.37, 38.68], [0.47, 3.07, 36.64], [-2.13, 7.59, 36.56], [-7.21, 11.23, 36.55], [-4.71, 6.56, 36.48], [-5.99, 10.22, 34.44], [-3.4, 11.24, 34.35], [-5.94, 7.57, 34.37], [-8.43, 6.71, 34.28], [-4.62, 6.72, 32.24], [-7.21, 11.24, 32.16], [-2.12, 7.57, 32.16], [0.37, 2.91, 32.08], [-8.51, 6.54, 30.08], [-5.9, 7.55, 29.86], [-3.41, 11.21, 29.97], [-5.88, 10.34, 29.9], [0.41, 2.79, 28.06], [-2.17, 7.55, 28.01], [-7.35, 11.2, 27.88], [-4.73, 6.58, 27.54], [-6.18, 10.12, 25.76], [-3.72, 11.38, 25.98], [-6.26, 7.51, 25.56], [-8.68, 6.77, 25.99], [-3.48, 2.87, 43.69], [-1.42, 4.12, 42.43], [1.34, 8.01, 42.46], [-0.91, 6.83, 43.07], [2.97, 6.57, 41.04], [-4.43, 3.61, 41.2], [-9.84, 7.57, 40.93], [-2.1, 10.21, 40.81], [-0.9, 6.56, 38.84], [1.68, 7.58, 38.75], [-0.85, 3.92, 38.76], [-3.35, 3.06, 38.68], [-2.08, 10.38, 36.64], [-9.76, 7.59, 36.56], [-4.67, 3.92, 36.55], [2.91, 6.56, 36.48], [-3.45, 2.91, 34.44], [-0.86, 3.93, 34.35], [1.69, 7.57, 34.37], [-0.8, 6.71, 34.28], [3.01, 6.72, 32.24], [-4.67, 3.93, 32.16], [-9.75, 7.57, 32.16], [-2.17, 10.22, 32.08], [-0.73, 6.58, 30.15], [2.04, 7.52, 29.65], [-0.91, 3.96, 30.0], [-3.37, 3.06, 29.93], [-2.05, 10.31, 27.88], [4.8, 7.34, 28.28], [-4.67, 3.98, 27.78], [2.56, 6.33, 27.16], [-3.22, 2.54, 26.17], [0.05, 3.88, 25.65], [0.12, 8.54, 24.73], [-1.02, 6.44, 25.73]], "relaxed_positions_A": [[-3.87, 10.67, 6.71], [-1.64, 7.77, 6.74], [-1.23, 10.57, 6.92], [-5.05, 12.26, 7.16], [-5.15, 8.89, 7.19], [-9.32, 6.87, 7.25], [-6.86, 5.37, 8.07], [-2.53, 10.69, 8.5], [-7.6, 7.21, 8.51], [-3.81, 9.0, 8.82], [-4.31, 11.87, 8.93], [-1.24, 8.93, 8.94], [-8.91, 6.86, 10.31], [-1.82, 11.28, 10.36], [-6.36, 6.76, 10.48], [-5.06, 8.57, 10.63], [-5.1, 12.4, 10.77], [-4.37, 10.41, 11.23], [-1.83, 8.9, 11.68], [-7.62, 6.93, 12.19], [-2.53, 10.71, 12.32], [-3.81, 12.56, 12.44], [-4.38, 8.01, 12.54], [-6.36, 5.11, 12.57], [-3.81, 10.39, 13.99], [-1.83, 7.49, 14.02], [-1.27, 10.25, 14.12], [-5.08, 12.11, 14.24], [-5.08, 8.57, 14.37], [-4.38, 13.91, 14.88], [-6.92, 5.1, 15.33], [-2.53, 10.44, 15.84], [-7.62, 6.9, 15.97], [-3.81, 8.76, 16.09], [-4.38, 11.51, 16.19], [-1.27, 8.62, 16.22], [-8.9, 6.58, 17.64], [-1.83, 11.0, 17.67], [-6.36, 6.45, 17.77], [-5.08, 8.3, 17.89], [-5.08, 12.08, 18.02], [-4.38, 10.11, 18.53], [-1.86, 8.59, 18.97], [-7.62, 6.61, 19.49], [-2.52, 10.44, 19.58], [-3.83, 12.27, 19.75], [-4.39, 7.7, 19.91], [-6.35, 4.82, 19.86], [-3.82, 10.1, 21.26], [-6.93, 7.03, 21.36], [-1.24, 9.95, 21.28], [-5.14, 11.74, 21.64], [-5.19, 8.09, 21.81], [-4.58, 13.67, 22.08], [-1.57, 12.02, 22.8], [-2.58, 10.18, 22.91], [-7.91, 6.3, 23.19], [-3.74, 8.46, 23.28], [-3.96, 11.59, 23.38], [-1.19, 8.69, 23.58], [1.22, 3.36, 6.71], [-6.73, 7.77, 6.74], [-6.32, 10.57, 6.92], [0.04, 4.95, 7.16], [-0.07, 1.58, 7.19], [0.86, 6.87, 7.25], [3.31, 5.37, 8.07], [-7.62, 10.69, 8.5], [2.57, 7.21, 8.51], [-8.89, 9.0, 8.82], [0.77, 4.56, 8.93], [-6.33, 8.93, 8.94], [1.26, 6.86, 10.31], [-6.91, 11.28, 10.36], [3.81, 6.76, 10.48], [0.03, 1.26, 10.63], [-0.02, 5.09, 10.77], [0.71, 3.1, 11.23], [-6.92, 8.9, 11.68], [2.55, 6.93, 12.19], [-7.62, 10.71, 12.32], [1.27, 5.25, 12.44], [-9.46, 8.01, 12.54], [-6.36, 12.42, 12.57], [1.27, 3.08, 13.99], [-6.92, 7.49, 14.02], [-6.36, 10.25, 14.12], [0.01, 4.8, 14.24], [0.01, 1.26, 14.37], [0.71, 6.6, 14.88], [3.25, 5.1, 15.33], [-7.62, 10.44, 15.84], [2.55, 6.9, 15.97], [-8.9, 8.76, 16.09], [0.71, 4.2, 16.19], [-6.36, 8.62, 16.22], [1.27, 6.58, 17.64], [-6.92, 11.0, 17.67], [3.81, 6.45, 17.77], [0.01, 0.99, 17.89], [0.01, 4.77, 18.02], [0.71, 2.8, 18.53], [-6.87, 8.61, 19.04], [2.54, 6.61, 19.45], [-7.64, 10.39, 19.61], [1.26, 4.97, 19.7], [-9.41, 7.79, 19.84], [-6.39, 12.08, 19.93], [1.3, 2.94, 21.28], [3.24, 7.23, 21.26], [-6.35, 9.89, 21.69], [-0.01, 4.58, 21.59], [0.08, 1.08, 21.71], [0.84, 6.33, 22.19], [3.34, 4.84, 22.91], [-7.81, 10.25, 23.23], [2.71, 6.77, 23.1], [-8.57, 8.41, 23.08], [0.65, 3.84, 23.5], [-6.15, 7.38, 23.79], [-3.87, 3.36, 6.71], [3.44, 7.77, 6.74], [-1.23, 3.26, 6.92], [-5.05, 4.95, 7.16], [-0.07, 8.89, 7.19], [-4.23, 6.87, 7.25], [-1.77, 5.37, 8.07], [-2.53, 3.38, 8.5], [-2.52, 7.21, 8.51], [1.28, 9.0, 8.82], [-4.31, 4.56, 8.93], [-1.24, 1.62, 8.94], [-3.82, 6.86, 10.31], [-1.82, 3.97, 10.36], [-1.27, 6.76, 10.48], [0.03, 8.57, 10.63], [-5.1, 5.09, 10.77], [0.71, 10.41, 11.23], [-1.83, 1.59, 11.68], [-2.53, 6.93, 12.19], [-2.53, 3.4, 12.32], [-3.81, 5.25, 12.44], [0.71, 8.01, 12.54], [-1.27, 5.11, 12.57], [-3.81, 3.08, 13.99], [3.25, 7.49, 14.02], [-1.27, 2.94, 14.12], [-5.08, 4.8, 14.24], [0.01, 8.57, 14.37], [-4.38, 6.6, 14.88], [-1.83, 5.1, 15.33], [-2.53, 3.13, 15.84], [-2.53, 6.9, 15.97], [1.27, 8.76, 16.09], [-4.38, 4.2, 16.19], [-1.27, 1.31, 16.22], [-3.81, 6.58, 17.64], [-1.83, 3.69, 17.67], [-1.27, 6.45, 17.77], [0.01, 8.3, 17.89], [-5.08, 4.77, 18.02], [0.71, 10.11, 18.53], [3.24, 8.6, 18.95], [-2.56, 6.65, 19.51], [-2.49, 3.12, 19.59], [-3.79, 4.93, 19.72], [0.7, 7.69, 19.82], [-1.27, 4.88, 19.89], [-3.72, 2.68, 21.25], [-1.69, 7.2, 21.38], [-1.23, 2.73, 21.35], [-4.99, 4.44, 21.61], [0.09, 8.3, 21.63], [-4.17, 6.24, 22.14], [-1.77, 4.84, 22.78], [-2.51, 2.92, 23.11], [-2.51, 6.77, 23.19], [1.31, 8.39, 23.41], [-4.24, 3.81, 23.37], [-1.24, 1.1, 23.44], [-6.02, 10.11, 43.73], [-3.95, 11.37, 42.47], [-6.29, 7.94, 42.5], [-8.53, 6.76, 43.11], [-4.65, 6.5, 41.08], [-6.96, 10.85, 41.25], [-2.21, 7.5, 40.97], [0.45, 2.83, 40.86], [-8.53, 6.5, 38.89], [-5.94, 7.52, 38.8], [-3.39, 11.16, 38.81], [-5.88, 10.3, 38.72], [0.47, 3.0, 36.69], [-2.12, 7.52, 36.6], [-7.2, 11.16, 36.6], [-4.71, 6.5, 36.52], [-5.98, 10.15, 34.49], [-3.4, 11.17, 34.4], [-5.93, 7.5, 34.41], [-8.43, 6.65, 34.32], [-4.61, 6.65, 32.29], [-7.21, 11.18, 32.2], [-2.12, 7.5, 32.2], [0.38, 2.84, 32.12], [-8.5, 6.47, 30.12], [-5.9, 7.47, 29.92], [-3.38, 11.14, 30.01], [-5.86, 10.26, 29.95], [0.44, 2.74, 28.06], [-2.19, 7.46, 28.07], [-7.31, 11.16, 27.94], [-4.76, 6.54, 27.54], [-6.15, 10.12, 25.78], [-3.7, 11.37, 26.11], [-6.26, 7.5, 25.54], [-8.72, 6.76, 25.95], [-3.48, 2.8, 43.73], [-1.41, 4.06, 42.47], [1.34, 7.94, 42.5], [-0.9, 6.76, 43.11], [2.98, 6.5, 41.08], [-4.42, 3.54, 41.25], [-9.83, 7.5, 40.97], [-2.09, 10.14, 40.86], [-0.9, 6.5, 38.89], [1.69, 7.52, 38.8], [-0.85, 3.85, 38.81], [-3.34, 2.99, 38.72], [-2.07, 10.31, 36.69], [-9.75, 7.52, 36.6], [-4.66, 3.85, 36.6], [2.92, 6.5, 36.52], [-3.44, 2.84, 34.49], [-0.85, 3.86, 34.4], [1.69, 7.5, 34.41], [-0.8, 6.65, 34.32], [3.02, 6.65, 32.29], [-4.66, 3.87, 32.2], [-9.75, 7.5, 32.2], [-2.16, 10.15, 32.12], [-0.73, 6.52, 30.17], [2.04, 7.49, 29.74], [-0.89, 3.89, 30.04], [-3.36, 3.0, 29.96], [-2.0, 10.23, 27.9], [4.82, 7.3, 28.35], [-4.63, 3.94, 27.82], [2.57, 6.3, 27.25], [-3.18, 2.53, 26.16], [0.06, 3.89, 25.66], [0.13, 8.5, 24.77], [-1.06, 6.41, 25.74]], "largest_force_eV_per_A": 0.039}, "notes_on_the_results": {"warnings": ["The joined cell has rearranged, moving an atom of Al in AgAlTe₂ by 2.0 Å, and another search could end elsewhere."]}, "run_times": ["structure search with the learned potential PET-MAD and D3 (252 atoms): 620 s on 16 vCPUs (AMD EPYC).", "r²SCAN+rVV10 potentials and edges of a bulk crystal in our DFT code, 2 runs (8 to 12 atoms): 5 to 8 s each on 16 vCPUs (AMD EPYC, Intel Xeon).", "HSE06 band edges of a bulk crystal in our DFT code, 2 runs (8 to 12 atoms): 8 to 17 s each on 16 vCPUs (AMD EPYC).", "r²SCAN+rVV10 relaxation of a slab in our DFT code, 5 runs (72 to 252 atoms): 93 to 2,943 s each on 16 vCPUs (AMD EPYC, Intel Xeon).", "r²SCAN+rVV10 single point of a slab in our DFT code, 4 runs (72 to 252 atoms): 137 to 774 s each on 16 vCPUs (AMD EPYC, Intel Xeon).", "r²SCAN+rVV10 single point of a slab in our DFT code (252 atoms): 297 s on 60 vCPUs (Intel Xeon)."]}